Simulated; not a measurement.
{"series": "Ordered monolayers: R–OH → RO* + H*; bare GaN(10-10); 2.43 molecules per nm²", "what_changes": "the tail", "about": "These values are gathered from the members' own records, and the series may have further members that aren't given here. A pair of members is compared in the methods that have both. The methods disagree on it if two put it in opposite orders, each by more than any stated margin, and it's otherwise too close to tell if one is within that margin. Signs are counted likewise. A percentage is null where the mean size is within the margin. Agreement between methods doesn't show that they're right.", "quantities": [{"quantity": "the energy of the equation, per molecule, in eV", "methods_and_checks": ["Plane-wave PAW DFT in VASP 6.6.1, at 0 K with no vibrations. rev-vdW-DF2 relaxed the structures, and r²SCAN+rVV10, optB88-vdW and BEEF-vdW are single points on those. These calculations missed our marks against measured monolayers, as their changes of work function are off by 69 to 87%, mostly too negative, and their energies are unchecked. A second, harder search of 55 random layers found a packing over 0.1 eV lower for 3 of them, by up to 0.3 eV (16%). It moved their changes of work function, which depend strongly on the packing, by about 0.14 eV (12%) on average, and by up to 1.6 eV."], "members": [{"member": "R = butyl", "rev-vdW-DF2": -2.65, "r²SCAN+rVV10": -2.88, "optB88-vdW": -2.87, "BEEF-vdW": -2.4}, {"member": "R = phenyl", "rev-vdW-DF2": -3.12, "r²SCAN+rVV10": -3.42, "optB88-vdW": -3.32, "BEEF-vdW": -2.74}, {"member": "R = octyl", "rev-vdW-DF2": -2.93, "r²SCAN+rVV10": -3.14, "optB88-vdW": -3.26, "BEEF-vdW": -2.69}, {"member": "R = 1H,1H,2H,2H-perfluorodecyl", "rev-vdW-DF2": -3.05, "r²SCAN+rVV10": -3.47, "optB88-vdW": -3.61, "BEEF-vdW": -3.03}, {"member": "R = octadecyl", "rev-vdW-DF2": -3.75, "r²SCAN+rVV10": -4.0, "optB88-vdW": -4.43, "BEEF-vdW": -3.23}], "agreement": {"margin": 0.1, "all methods": {"on_each_member's_sign": {"agree": 5, "disagree": 0}, "on_each_pair's_order": {"agree": 8, "disagree": 0, "too_close_to_tell": 2}}, "r²SCAN+rVV10 against rev-vdW-DF2": {"on_each_member's_sign": {"agree": 5, "disagree": 0}, "on_each_pair's_order": {"agree": 9, "disagree": 0, "too_close_to_tell": 1}, "mean_difference": -0.282, "mean_absolute_difference_as_percent_of_the_mean_size": 9.1, "mean_absolute_difference_in_changes_between_members_as_percent_of_their_mean_size": 20.5}, "optB88-vdW against rev-vdW-DF2": {"on_each_member's_sign": {"agree": 5, "disagree": 0}, "on_each_pair's_order": {"agree": 8, "disagree": 0, "too_close_to_tell": 2}, "mean_difference": -0.398, "mean_absolute_difference_as_percent_of_the_mean_size": 12.8, "mean_absolute_difference_in_changes_between_members_as_percent_of_their_mean_size": 54.4}, "BEEF-vdW against rev-vdW-DF2": {"on_each_member's_sign": {"agree": 5, "disagree": 0}, "on_each_pair's_order": {"agree": 8, "disagree": 0, "too_close_to_tell": 2}, "mean_difference": 0.282, "mean_absolute_difference_as_percent_of_the_mean_size": 9.1, "mean_absolute_difference_in_changes_between_members_as_percent_of_their_mean_size": 47.7}}}, {"quantity": "the change of work function, in eV", "methods_and_checks": ["Plane-wave PAW DFT in VASP 6.6.1, at 0 K with no vibrations. rev-vdW-DF2 relaxed the structures, and r²SCAN+rVV10, optB88-vdW and BEEF-vdW are single points on those. These calculations missed our marks against measured monolayers, as their changes of work function are off by 69 to 87%, mostly too negative, and their energies are unchecked. A second, harder search of 55 random layers found a packing over 0.1 eV lower for 3 of them, by up to 0.3 eV (16%). It moved their changes of work function, which depend strongly on the packing, by about 0.14 eV (12%) on average, and by up to 1.6 eV."], "members": [{"member": "R = butyl", "rev-vdW-DF2": -0.51, "r²SCAN+rVV10": -0.47, "optB88-vdW": -0.5, "BEEF-vdW": -0.4}, {"member": "R = phenyl", "rev-vdW-DF2": -0.86, "r²SCAN+rVV10": -0.83, "optB88-vdW": -0.86, "BEEF-vdW": -0.77}, {"member": "R = octyl", "rev-vdW-DF2": -0.29, "r²SCAN+rVV10": -0.24, "optB88-vdW": -0.28, "BEEF-vdW": -0.2}, {"member": "R = 1H,1H,2H,2H-perfluorodecyl", "rev-vdW-DF2": -0.1, "r²SCAN+rVV10": -0.05, "optB88-vdW": -0.1, "BEEF-vdW": -0.02}, {"member": "R = octadecyl", "rev-vdW-DF2": -0.27, "r²SCAN+rVV10": -0.21, "optB88-vdW": -0.26, "BEEF-vdW": -0.17}], "agreement": {"margin": 0.3, "all methods": {"on_each_member's_sign": {"agree": 2, "disagree": 0, "too_close_to_tell": 3}, "on_each_pair's_order": {"agree": 5, "disagree": 0, "too_close_to_tell": 5}}, "r²SCAN+rVV10 against rev-vdW-DF2": {"on_each_member's_sign": {"agree": 2, "disagree": 0, "too_close_to_tell": 3}, "on_each_pair's_order": {"agree": 5, "disagree": 0, "too_close_to_tell": 5}, "mean_difference": 0.046, "mean_absolute_difference_as_percent_of_the_mean_size": 11.3, "mean_absolute_difference_in_changes_between_members_as_percent_of_their_mean_size": 4.0}, "optB88-vdW against rev-vdW-DF2": {"on_each_member's_sign": {"agree": 2, "disagree": 0, "too_close_to_tell": 3}, "on_each_pair's_order": {"agree": 5, "disagree": 0, "too_close_to_tell": 5}, "mean_difference": 0.006, "mean_absolute_difference_as_percent_of_the_mean_size": 1.5, "mean_absolute_difference_in_changes_between_members_as_percent_of_their_mean_size": 1.7}, "BEEF-vdW against rev-vdW-DF2": {"on_each_member's_sign": {"agree": 2, "disagree": 0, "too_close_to_tell": 3}, "on_each_pair's_order": {"agree": 5, "disagree": 0, "too_close_to_tell": 5}, "mean_difference": 0.094, "mean_absolute_difference_as_percent_of_the_mean_size": 23.2, "mean_absolute_difference_in_changes_between_members_as_percent_of_their_mean_size": 4.0}}}]}